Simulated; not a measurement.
{"series": "The (111) films of NiAl (CsCl type) with both faces ending in Al, with O on the upper face", "what_changes": "the thickness", "about": "These values are gathered from the members' own records, and the series may have further members that aren't given here. A pair of members is compared in the methods that have both. The methods disagree on it if two put it in opposite orders, each by more than any stated margin, and it's otherwise too close to tell if one is within that margin. Signs are counted likewise. A percentage is null where the mean size is within the margin. Agreement between methods doesn't show that they're right.", "quantities": [{"quantity": "the ballistic conductance per area along [10-1], in 1/(fΩ m²)", "methods_and_checks": ["Plane-wave DFT in VASP, for perfect, free-standing cuts through the crystal, relaxed in r²SCAN, and scaled to each other method's lattice. The cover has one atom in each repeat of the bare film, or 7.1 per nm². It's perfectly ordered, so it changes the bands but scatters nothing. Its atoms lie 4.0 Å apart, in rows that are 3.5 Å apart and run at 0° to [10-1] and 90° to [1-21]. Sizes are nominal. The ballistic conductance counts the open channels at 300 K, and isn't a resistivity. It hasn't been checked against measurements."], "members": [{"member": "0.74 nm, of Al5Ni4O", "r²SCAN": 0.465, "PBEsol": 0.478, "RPBE": 0.481}, {"member": "1.07 nm, of Al7Ni6O", "r²SCAN": 0.551, "PBEsol": 0.559, "RPBE": 0.542}], "agreement": {"margin": 0.03, "all methods": {"on_each_member's_sign": {"agree": 2, "disagree": 0}, "on_each_pair's_order": {"agree": 1, "disagree": 0}}, "PBEsol against r²SCAN": {"on_each_member's_sign": {"agree": 2, "disagree": 0}, "on_each_pair's_order": {"agree": 1, "disagree": 0}, "mean_difference": 0.0105, "mean_absolute_difference_as_percent_of_the_mean_size": 2.1, "mean_absolute_difference_in_changes_between_members_as_percent_of_their_mean_size": 5.8}, "RPBE against r²SCAN": {"on_each_member's_sign": {"agree": 2, "disagree": 0}, "on_each_pair's_order": {"agree": 1, "disagree": 0}, "mean_difference": 0.0035, "mean_absolute_difference_as_percent_of_the_mean_size": 2.5, "mean_absolute_difference_in_changes_between_members_as_percent_of_their_mean_size": 29.1}}}, {"quantity": "the ballistic conductance per area along [1-21], in 1/(fΩ m²)", "methods_and_checks": ["Plane-wave DFT in VASP, for perfect, free-standing cuts through the crystal, relaxed in r²SCAN, and scaled to each other method's lattice. The cover has one atom in each repeat of the bare film, or 7.1 per nm². It's perfectly ordered, so it changes the bands but scatters nothing. Its atoms lie 4.0 Å apart, in rows that are 3.5 Å apart and run at 0° to [10-1] and 90° to [1-21]. Sizes are nominal. The ballistic conductance counts the open channels at 300 K, and isn't a resistivity. It hasn't been checked against measurements."], "members": [{"member": "0.74 nm, of Al5Ni4O", "r²SCAN": 0.491, "PBEsol": 0.515, "RPBE": 0.52}, {"member": "1.07 nm, of Al7Ni6O", "r²SCAN": 0.504, "PBEsol": 0.507, "RPBE": 0.492}], "agreement": {"margin": 0.03, "all methods": {"on_each_member's_sign": {"agree": 2, "disagree": 0}, "on_each_pair's_order": {"agree": 0, "disagree": 0, "too_close_to_tell": 1}}, "PBEsol against r²SCAN": {"on_each_member's_sign": {"agree": 2, "disagree": 0}, "on_each_pair's_order": {"agree": 0, "disagree": 0, "too_close_to_tell": 1}, "mean_difference": 0.0135, "mean_absolute_difference_as_percent_of_the_mean_size": 2.7, "mean_absolute_difference_in_changes_between_members_as_percent_of_their_mean_size": null}, "RPBE against r²SCAN": {"on_each_member's_sign": {"agree": 2, "disagree": 0}, "on_each_pair's_order": {"agree": 0, "disagree": 0, "too_close_to_tell": 1}, "mean_difference": 0.0085, "mean_absolute_difference_as_percent_of_the_mean_size": 4.1, "mean_absolute_difference_in_changes_between_members_as_percent_of_their_mean_size": null}}}, {"quantity": "the adsorption energy over half a molecule, in eV", "methods_and_checks": ["Plane-wave DFT in VASP, for perfect, free-standing cuts through the crystal, relaxed in r²SCAN, and scaled to each other method's lattice. The cover has one atom in each repeat of the bare film, or 7.1 per nm². It's perfectly ordered, so it changes the bands but scatters nothing. Its atoms lie 4.0 Å apart, in rows that are 3.5 Å apart and run at 0° to [10-1] and 90° to [1-21]. Sizes are nominal. The ballistic conductance counts the open channels at 300 K, and isn't a resistivity. It hasn't been checked against measurements."], "members": [{"member": "0.74 nm, of Al5Ni4O", "r²SCAN": -3.0, "PBEsol": -3.01, "RPBE": -2.56}, {"member": "1.07 nm, of Al7Ni6O", "r²SCAN": -2.97, "PBEsol": -3.01, "RPBE": -2.53}], "agreement": {"margin": 0.03, "all methods": {"on_each_member's_sign": {"agree": 2, "disagree": 0}, "on_each_pair's_order": {"agree": 0, "disagree": 0, "too_close_to_tell": 1}}, "PBEsol against r²SCAN": {"on_each_member's_sign": {"agree": 2, "disagree": 0}, "on_each_pair's_order": {"agree": 0, "disagree": 0, "too_close_to_tell": 1}, "mean_difference": -0.025, "mean_absolute_difference_as_percent_of_the_mean_size": 0.8, "mean_absolute_difference_in_changes_between_members_as_percent_of_their_mean_size": null}, "RPBE against r²SCAN": {"on_each_member's_sign": {"agree": 2, "disagree": 0}, "on_each_pair's_order": {"agree": 0, "disagree": 0, "too_close_to_tell": 1}, "mean_difference": 0.44, "mean_absolute_difference_as_percent_of_the_mean_size": 14.7, "mean_absolute_difference_in_changes_between_members_as_percent_of_their_mean_size": null}}}]}